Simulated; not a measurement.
{"formula": "MgAu3In5", "space_group": "C2/c", "property": "orbital make-up of the electronic states", "method": {"name": "r²SCAN, with Löwdin's projections of the states", "program": "our DFT code", "known_error": "In our tests on 61 crystals, our DFT code and VASP agreed within 0.05 eV on a centre and 1 point on a share nine times in ten, but another choice of orbitals often changes a share by 10 to 60% of itself, and typically moves a centre by 0.1 eV, or by 0.3 for an early metal's d and 0.7 for a metal's p."}, "notes": ["Our DFT code projects the states on free atoms' orbitals, made orthogonal by Löwdin's method, and our own script averages over energy, so counts and shares are approximate.", "A shell's centre is the mean energy of the middle 80% of its filled states, over all its element's atoms, and its marks are the means around their 10% and 90% points. Its count includes its share of the bonds, so a formally empty shell has one too.", "Energies are from the Fermi level, and states are counted down to −12 eV, or −17 for In 5s and In 5p. A shell may have gaps between its marks, so its centre is a mean and needn't be a level. Weight in a distant band can pull a mark far out, and the centre too.", "Densities of states are of both spins, and are converged to about 5%, except beside narrow peaks and in dips. Those at the Fermi level are averaged over about 0.1 eV, so beside a steep edge they take in its tail.", "The rest of the states lies in shells that aren't named, such as most elements' outer s, or in no orbital, as between the atoms. Most metals' empty p shells aren't projected on, so their neighbours' counts and shares take in part of that weight.", "These states are calculated without spin–orbit coupling, which would split Au 5d and In 5p."], "structure": {"cell": {"a": 14.586, "b": 6.522, "c": 9.229, "beta": 108.51}, "sites": [["Mg", "4e", 0, 0.2512, 0.25], ["Au", "4a", 0, 0, 0], ["Au", "8f", 0.1648, 0.4991, 0.3322], ["In", "4e", 0, 0.7515, 0.25], ["In", "8f", 0.1651, 0.2496, 0.5801], ["In", "8f", 0.1661, 0.2502, 0.0852]], "relaxed_in": "r²SCAN", "starting_structure": "a guess, made by putting other elements into another crystal's structure, and relaxing or resizing it with learned potentials"}, "values": {"filled_shells": {"Au 5d": {"electrons_per_atom": 9.6, "centre_eV": -5.34, "lower_mark_eV": -6.2, "upper_mark_eV": -4.5}, "In 5s": {"electrons_per_atom": 1.3, "centre_eV": -5.62, "lower_mark_eV": -8.8, "upper_mark_eV": -1.5}, "In 5p": {"electrons_per_atom": 2.2, "centre_eV": -3.41, "lower_mark_eV": -7.5, "upper_mark_eV": -0.5}}, "states_at_the_fermi_level_per_eV_per_atom": 0.33, "mean_states_per_eV_per_atom_in_ranges_from_the_fermi_level": {"−1.5 to 0 eV": 0.37, "−0.3 to 0 eV": 0.32, "0 to 0.3 eV": 0.31, "0 to 1.5 eV": 0.3}, "shares_at_the_fermi_level_percent": {"In 5p": 64, "In 5s": 13, "Au 5d": 6, "the rest": 17}, "states_at_the_fermi_level_per_eV_per_atom_of_its_element": {"Au 5d": 0.062, "In 5s": 0.076, "In 5p": 0.38}}, "ground_state": {"method": "r²SCAN", "program": "our DFT code", "energy_above_hull_meV_per_atom": 0, "magnetic_order": "none"}, "notes_on_the_results": {"notes": ["Within 1.5 eV of the Fermi level the density of states, per eV and atom and averaged over about 0.1 eV, is highest (0.42) at −1.40 eV. Within 1.5 eV of the Fermi level it is lowest (0.28) at the upper end of that range."]}, "run_times": {"this_property": ["Our DFT code, r²SCAN single point with density of states (18 atoms, 144 k-points, 968-point k-mesh for the density of states): 79 s on 16 vCPUs (AMD EPYC)."]}}